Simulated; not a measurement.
{"property": "nucleation of a metal on a surface: a small cluster", "metal": "Al", "atoms": 3, "substrate": "Mo(110), with half a layer of O in threefold hollows (2×1)", "series": ["Al clusters on Mo(110), with half a layer of O in threefold hollows (2×1), by the number of atoms", "Clusters of 3 atoms on Mo(110), with half a layer of O in threefold hollows (2×1), by the metal", "Clusters of 3 Al atoms, by the substrate"], "slab": "The slab was cut from the bulk crystal, with 4 atomic layers. The lowest 2 are held at the bulk's places. Its cell has 72 atoms. The pattern of O is borrowed from W(110).", "method": "Plane-wave PAW DFT, with a dipole correction, a 3×3 k-mesh and 0.15 eV of Gaussian smearing, from which the energies are extrapolated to none. r²SCAN+rVV10 (cutoff 570 eV) chose the structures. RPBE (510 eV) and PBEsol (510 eV) relaxed those again wherever they give a value, with no wider search. All are on r²SCAN+rVV10's lattice. In the DFT code each final energy had a search for lower electronic states with collinear spins, which doesn't try every magnetic order. There is no spin–orbit, zero-point or thermal term, and no vibrations were calculated. The free atom is in each method's lowest state, which needn't be the real atom's.", "search": "The learned potentials PET-MAD-S v1.6.0 and PET-OMat-S v1.0.0 (with D3) and a third one relaxed 530 random, grown and altered starts, and any that split or came within 4.3 Å of its periodic image was dropped. r²SCAN+rVV10 at 450 eV on a 2×2 k-mesh shifted off Γ began to relax 9 of their low structures, and went on with 4, of which 2 had the full settings. A potential also chose some of the relaxations' steps, but every structure here ends on DFT's own forces (at most 0.06 eV/Å, or 0.08 in the other relaxed methods).", "definitions": "On the learned potentials most of this metal's clusters break bonds of this surface, so flat and heaped ones aren't compared. The energies are of the lowest structure that was met by relaxing clusters onto the surface, and include any reaction, so the binding against free atoms is only a lower bound. A positive binding is a gain.", "known_errors": "This method missed our own marks against measurements. In r²SCAN+rVV10, dimers' binding on metals had a median error of 47% (0.09 eV; always guessing the measured median gives 34%), too strong in 6 of 14, with the right sign in 10 of 11 changes over 0.1 eV. Lone atoms' binding, nearly all on metals, had a median error of 26% (0.53 eV; always guessing the measured median gives 15%), too strong in 21 of 26, with the right sign in 48 of 62 changes over 0.1 eV. Whether the flat cluster of six is the lower gave the observed wetting in 50 of 59 pairs, and wrongly said 'wets' in 9 and 'does not wet' in 0, while guessing that metals alone are wetted gets 50. No nitride, silica or passivated face was among these. A search of twice the effort from another seed, on 5 random pairs of this sort, ended over 0.1 eV lower for 3 of 10 structures and as much higher for 1 (by at most 0.6 eV, or 4% of that one's binding against free atoms).", "doubts": ["Some of these results are doubtful; see the notes after them."], "energies_eV": {"binding per atom, against lone adatoms": {"r²SCAN+rVV10": 0.58, "RPBE": 0.66, "PBEsol": 0.61}, "energy per atom over the bulk metal": {"r²SCAN+rVV10": -0.4, "RPBE": -0.29, "PBEsol": -0.27}, "binding per atom, against free atoms": {"r²SCAN+rVV10": 4.14, "RPBE": 3.44, "PBEsol": 4.08}}, "agreement_on_the_sign": {"binding per atom, against lone adatoms": "all 3 methods agree"}, "structures_in_r²SCAN+rVV10": {"surface_cell_ang": [[10.89, 0.0], [-3.63, 10.27]], "lowest": {"shape": "a line", "distances_between_neighbours_ang": [2.57, 2.73], "each_atom's_nearest_in_the_slab_ang": ["O 1.72, O 1.83", "O 1.72", "O 1.81, O 1.83"], "heights_over_the_clean_slab's_highest_atom_but_H_ang": [0.98, 1.04, 1.29], "slab_bonds_parted": {"Mo–O": 3}, "largest_move_of_a_slab_atom_but_H_ang": 2.3, "bader_charge_e": 4.17, "atoms'_Hirshfeld_moments_muB": [0.0, 0.0, 0.0], "moment_of_the_cell_muB": 0.0, "work_function_eV": 4.82, "binding_within_the_cluster_lifted_off_and_frozen_eV": 3.42, "binding_of_that_frozen_cluster_to_the_slab_eV": 9.01, "distance_to_its_periodic_image_ang": 6.8, "atoms_from_its_middle_ang": ["Al -2.22 -1.37 -0.12", "Al -0.13 0.38 -0.06", "Al 2.35 1.00 0.19"], "nearest_slab_atoms_ang": ["O -1.23 -0.47 0.96", "O 2.57 2.44 -0.87", "O 3.40 -0.05 -0.88", "O -1.17 -2.66 -0.90", "Mo -3.63 -0.92 -2.35", "Mo -0.76 -0.98 -2.36", "Mo 0.95 1.65 -2.25", "Mo -1.59 1.57 -2.29", "Mo 3.87 1.58 -2.26", "Mo -2.66 -3.42 -2.29", "Mo 1.86 -0.85 -2.22"]}}, "lone_adatom": {"binding_against_the_free_atom_eV": {"r²SCAN+rVV10": 3.56, "RPBE": 2.78, "PBEsol": 3.47}, "in_r²SCAN+rVV10": {"each_atom's_nearest_in_the_slab_ang": ["O 1.83, O 1.85"], "heights_over_the_clean_slab's_highest_atom_but_H_ang": [1.1], "largest_move_of_a_slab_atom_but_H_ang": 0.26, "bader_charge_e": 1.32, "atoms'_Hirshfeld_moments_muB": [0.5], "moment_of_the_cell_muB": 0.7, "work_function_eV": 4.83}}, "free_atom's_unpaired_electrons": {"r²SCAN+rVV10": 1.0, "RPBE": 1.0, "PBEsol": 1.0}, "bulk_metal_cohesive_energy_eV": {"r²SCAN+rVV10": 3.74, "RPBE": 3.16, "PBEsol": 3.81}, "clean_slab_in_r²SCAN+rVV10": {"work_function_eV": 5.16}, "other_runs": "Those of the lone adatom, the clean slab and the other references are in this pair's record of two atoms, and each smaller cluster's in its own.", "notes_on_the_results": {"doubts": ["On the learned potentials, bonds of the slab parted under 75% of the clusters of four that were let down on it. Such structures are many, so a lower one may well have been missed, for the lone adatom too."]}, "run_times": ["relaxations with a learned potential, and not DFT, 2 runs (75 atoms): 5 to 11 s each on one shared H100.", "search for a cluster's structures on the learned potential PET-MAD-S v1.6.0 (75 atoms): 706 s on 8 vCPUs (Intel Xeon).", "search for a cluster's structures on the learned potential PET-OMat-S v1.0.0 (75 atoms): 1,294 s on 8 vCPUs (AMD EPYC).", "r²SCAN+rVV10 points of a first look at a cluster, in the DFT code, 6 runs (75 atoms): 10 to 11 s each on one H100.", "r²SCAN+rVV10 points of a first look at a cluster (first steps chosen on PET-MAD-S v1.6.0, corrected to them), in the DFT code, 2 runs (75 atoms): 19 s each on one H100.", "r²SCAN+rVV10 points of a first look at a cluster (first steps chosen on PET-OMat-S v1.0.0, corrected to them), in the DFT code (75 atoms): 19 s on one H100.", "r²SCAN+rVV10 points that relax a cluster, with the search for lower states (first steps chosen on PET-MAD-S v1.6.0, corrected to them), in the DFT code (75 atoms): 56 s on one H100.", "r²SCAN+rVV10 points that relax a cluster, with the search for lower states, in the DFT code (75 atoms): 53 s on one H100.", "RPBE points that relax a cluster, with the search for lower states, in the DFT code (75 atoms): 32 s on one H100.", "PBEsol points that relax a cluster, with the search for lower states, in the DFT code (75 atoms): 33 s on one H100.", "r²SCAN+rVV10 single points of a cluster lifted off its slab, with the search for lower states, in the DFT code (3 atoms): 15 s on one H100."]}